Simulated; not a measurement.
{"formula": "Sc3Sb2", "space_group": "Pnma", "property": "plasma frequency and Fermi velocity", "method": {"name": "r²SCAN", "program": "The DFT code and BoltzTraP2 26.3.1", "known_error": "In our tests on 28 metals, its plasma frequencies missed the measured ones by 13% in the median and were mostly too high, most of all in the magnets Fe and FeSn, at 1.7 and 2.6 times the measured."}, "notes": ["BoltzTraP2 interpolated the bands from 208 irreducible k-points. The sums over the Fermi surface are at 300 K, without spin–orbit coupling. The plasma frequency is Drude's, unscreened. All electrons are taken to have one mean free path λ, which isn't calculated. Correlations that make electrons heavier are left out.", "These are the figures of the magnetic order that is given, and can change much with that order."], "caution": "The crystal's structure or ground state is in some doubt; see the notes after the results.", "values": {"plasma_frequency_eV": 1.9, "rms_fermi_velocity_1e5_m_per_s": 2.24, "resistivity_times_mean_free_path_1e-16_ohm_m2": 32.7, "lowest_plasma_frequency_eV": 1.52, "highest_plasma_frequency_eV": 2.34, "resistivity_times_mean_free_path_along_best_axis_1e-16_ohm_m2": 21.2, "resistivity_times_mean_free_path_along_worst_axis_1e-16_ohm_m2": 49.5, "spin_polarisation_of_current_percent": 33}, "structure": {"cell": {"a": 11.136, "b": 4.104, "c": 10.775}, "sites": [["Sc", "4c", 0.0484, 0.25, 0.1317], ["Sc", "4c", 0.2266, 0.25, 0.7901], ["Sc", "4c", 0.3663, 0.25, 0.0649], ["Sb", "4c", 0.3122, 0.25, 0.4923], ["Sb", "4c", 0.4856, 0.25, 0.823]], "relaxed_in": "r²SCAN", "starting_structure": "a guess, made by putting other elements into another crystal's structure, and relaxing or resizing it with learned potentials"}, "ground_state": {"method": "r²SCAN", "program": "dft", "energy_above_hull_meV_per_atom": 42, "magnetic_order": "ferromagnetic", "kind_of_order_is_decided_in_this_method": false}, "notes_on_the_results": {"notes": ["The plasma frequency is 2.34 eV along b, 1.76 along c and 1.52 along a, with a root mean square of 1.90.", "The resistivity times λ is 21.2 × 10⁻¹⁶ Ω m² along b, 40.8 along c and 49.5 along a, with a harmonic mean of 32.7.", "The mean plasma frequency is 1.55 eV for the majority spin and 1.10 eV for the minority spin, which add in squares. In these sums the two spins have 0.33 and 0.34 states per eV and atom, with root-mean-square velocities of 2.61 and 1.82 × 10⁵ m/s. With one relaxation time, the current's spin polarisation is 33%, in favour of the majority spin.", "The remaining notes are on the crystal's structure and ground state.", "Learned potentials relaxed some other structures of this formula and put them higher, and DFT didn't calculate them, so one may still be lower.", "The magnetic order is undecided, since the lowest states are too close to rank with confidence. DFT often gives a metal weak moments that the real one lacks, so this one's may not be real."]}, "run_times": {"this_property": ["r²SCAN single point with band energies, 5 runs (20 atoms, 192 k-points, spin-polarised): from 1.9 min (bands at 36 k-points) to 4.0 min (bands at 320 k-points) on 16 vCPUs (Intel Xeon), summing to 14 min.", "BoltzTraP2, band interpolation and Boltzmann transport, 3 runs (20 atoms): from 4 s (24 bands, 36 irreducible k-points) to 4 s (23 bands, 208 irreducible k-points) on 4 vCPUs (AMD EPYC), summing to 12 s.", "Together these used 3.7 vCPU-hours."]}}